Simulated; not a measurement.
{"material": "P6₃/mmc Ti₃Al(10-10) on F-43m GaN(100)", "family": "metals on semiconductors and insulators", "design": {"substrate": "GaN F-43m", "film": "Ti3Al", "fit": 1}, "method": "One abrupt interface between two stoichiometric slabs in vacuum, at 0 K, with the film strained to the substrate. Indices are on the axes of each space group's standard setting. Each crystal was relaxed beforehand in r²SCAN+rVV10 in VASP. The learned potential PET-MAD ranked its faces and endings, and with D3 chose the arrangement, and but for magnetic metals and some other magnets set the film's thinning and inner displacements and each slab's far face, which DFT holds as they are. r²SCAN+rVV10 in our DFT code (PAW, 480 eV, dipole correction) relaxed up to 6 Å on each side of the interface, and the same atoms of each slab alone, for up to three pairs of endings. The values are those of the pair with the highest work of separation less the cost of its two cuts, which is the potential's less what the bare slabs gain in DFT. Band edges are those of the unstrained bulk crystals in HSE06, plus any spin–orbit shift from r²SCAN in VASP, lined up by the atoms' potentials in each slab's middle, and followed to the interface along any field there.", "check_against_measurements": {"summary": "The barriers were compared with published measurements on 249 pairs, whatever face was measured and with a pair's two barriers related by its measured gap, and were 0.45 eV off for electrons and 0.53 for holes (root mean square), with the largest misses on wide gaps. Their differences between two substrates under one metal beat predicting none, though for electrons only narrowly without the gaps of over 5 eV, but those between two metals on one substrate didn't: they were 0.44 eV off against 0.38, though 70% of those measured at 0.2 eV or more had the right sign. The works were compared with those of 62 pairs, mostly from liquid drops on ceramics or glass and then raised by 28% (the median by which the solid metals' calculated surface energies exceed their liquids' measured surface tensions), and were 0.76 J/m² too high on average, most of all on nitrides, SiC and diamond, and their differences were worse than predicting none (1.04 against 0.54 J/m²). The dipole is unchecked. Where two metals' barriers were calculated to differ by 0.65 eV or more, the measured difference was typically a third of that, so a ranking of metals is the calculation's, and may not hold in real contacts. The 25 electron barriers that were calculated at 0.6 eV or less, with 1.5 eV or more for holes, were 0.5 eV too low on average. About a fifth of the library was added after this comparison: most of its magnets, ordered alloys and semimetals, every crystal of over 24 atoms, and those with Pr, Nd or a noble gas. Eleven electron barriers with those metals, seven of them Cr's, were then 0.77 eV off, or 0.43 without Cr on BN, which was 2.2 eV too low. Three more were stopped unfinished.", "properties": {"electron barrier": {"bar": "missed, with an error in a change of substrate of 0.63 eV, against a bar of 0.40 and 1.31 for predicting no change", "least_change_taken_as_resolved": "0.65 eV"}, "hole barrier": {"bar": "missed, with an error in a change of substrate of 0.80 eV, against a bar of 0.40 and 1.71 for predicting no change", "least_change_taken_as_resolved": "0.8 eV"}}, "failed": {"a barrier's change between two metals on one substrate": "an error of 0.44 eV, against a bar of 0.40 and 0.38 for predicting no change", "work of separation": "an error in a change of 1.04 J/m², against a bar of 0.45 and 0.54 for predicting no change"}}, "known_limit": "Against measurements of liquid metals on crystals with a gap, this method's works of separation did worse than predicting no change. They are those of ideal, clean faces, and can be many times the measured ones, above all on diamond, SiC and nitrides. Our DFT code often warns that a k-mesh, which is shifted off Γ, lacks the crystal's symmetry. For 107 bulk crystals with that warning, the HSE06 gaps were within 0.1 eV of VASP's. Its effect on the slabs is untested.", "warnings": ["Nothing tests how far the two crystals would react in time, or whether this interface could be grown. Other faces, endings or oxygen contents can give very different values."], "caution": "Some of these results are doubtful; see the notes after them.", "substrate": {"formula": "GaN", "space_group": "F-43m", "lattice_lengths_A": [4.497, 4.497, 4.497], "face": "(100)", "cells_in_the_ending": 2, "outer_planes_before_relaxing": "N, Ga₂ at 1.1 Å, N₂ at 2.2 Å", "on_the_relaxed_bare_face": "each element's outermost atom lies at a depth of 0.0 Å for N and 1.2 Å for Ga", "hse06_gap_eV": 3.0, "r2scan_rvv10_gap_without_spin_orbit_coupling_eV": 2.14, "spin_orbit_coupling_included": true, "bare_ionisation_energy_eV": 9.23, "bare_electron_affinity_eV": 6.23}, "film": {"formula": "Ti3Al", "space_group": "P6_3/mmc", "lattice_lengths_A": [5.74, 5.74, 4.624], "face": "(10-10)", "cells_in_the_ending": 1, "outer_planes_before_relaxing": "Ti₂, TiAl at 0.8 Å, TiAl at 2.5 Å", "on_the_relaxed_bare_face": "each element's outermost atom lies at a depth of 0.0 Å for Ti and 0.6 Å for Al", "note": "The lattice lengths are the unstrained crystal's, and the bare levels the strained film's.", "bare_work_function_eV": 3.68}, "fit": "3 cells of Ti₃Al(10-10) on 8 of GaN(100), with [0001] along [001], in 80.9 Å² and 216 atoms; the film is strained by +4.4% and −2.8% in the plane and −1.2% along its normal", "values": {"electron_barrier_eV": 0.61, "hole_barrier_eV": 2.4, "work_of_separation_J_per_m2": 5.63, "shortest_distance_across_A": 1.96, "interface_dipole_eV": -3.16}, "standard_errors": {"work_of_separation_J_per_m2": 0.12, "electron_barrier_eV": 0.03, "hole_barrier_eV": 0.03, "interface_dipole_eV": 0.27, "shortest_distance_across_A": 0.01}, "definitions": {"electron_barrier_eV": "The substrate's conduction edge less the Fermi level.", "hole_barrier_eV": "The Fermi level less the substrate's valence edge.", "work_of_separation_J_per_m2": "The energy to part the interface into two relaxed slabs, with the film still strained.", "shortest_distance_across_A": "The shortest distance between an atom of the substrate and one of the film.", "interface_dipole_eV": "How far joining raises the film's levels against the substrate's, from where a common vacuum level puts them.", "standard_errors": "Rough allowances for tied endings, a field in a slab, charge in r²SCAN's bands or a semimetal's gap on the k-mesh. They aren't statistical, and leave out the method's own error."}, "search": ["the learned potential PET-MAD, with D3's dispersion, relaxed 32 placings of 4 pairs of endings, and has a work of separation of 5.33 J/m² for this one", "GaN(100) is made neutral by a partly filled outer plane, and ends, before relaxing and in 2 cells of its face, in N, Ga₂ at 1.1 Å, N₂ at 2.2 Å", "Ti₃Al ends, before relaxing and in one cell of its face, in Ti₂, TiAl at 0.8 Å, TiAl at 2.5 Å"], "other_endings": ["in the same DFT with Ti₃Al ending in TiAl, Ti₂ at 0.8 Å, Ti₂ at 2.5 Å, which ranks 0.16 J/m² behind: electron barrier 0.67 eV, hole barrier 2.33 eV, dipole −2.62 eV and work of separation 5.40 J/m², with a bare work function of 4.29 eV for Ti₃Al and Al–N nearest across (its joined cell's furthest atom, of N, moved 0.93 Å; less sure, for states deep in a bare slab's gap and the start of a reaction or of mixing)", "in the same DFT with GaN ending in Ga, N₂ at 1.1 Å, Ga₂ at 2.2 Å, which ranks 0.99 J/m² behind: electron barrier 0.55 eV, hole barrier 2.45 eV, dipole +0.69 eV and work of separation 4.27 J/m², with a bare ionisation energy of 5.44 eV for GaN and Ti–N nearest across (its joined cell's furthest atom, of Ti, moved 2.01 Å; less sure, for a rearranged joined cell and the start of a reaction or of mixing)", "another pair of endings ties with the first, in this ranking or in the potential's alone, so its values could have come first"], "bonding": "shortest distance across 1.96 Å (Ti–N, the film's atom first); contacts within 1.17 times their covalent radii and 0.7 Å of both atoms' shortest: Ti–N 14.8 per nm² at 1.96–2.59 Å, Al–N 4.9 per nm² at 1.98–2.00 Å, Ti–Ga 9.9 per nm² at 2.59–2.62 Å", "structure": {"cell_A": [[3.18, 3.18, 0.0], [-12.718, 12.718, 0.0], [0.0, 0.0, 48.0]], "symbols": "N Ga Ga N N Ga Ga N N Ga Ga N N Ga Ga N N Ga Ga N N Ga Ga N N Ga Ga N N Ga Ga N N Ga Ga N N Ga Ga N N Ga Ga N N Ga Ga N N Ga Ga N N Ga Ga N N Ga Ga N N Ga Ga N N Ga Ga N N Ga Ga N N Ga Ga N N Ga Ga N N Ga Ga N N Ga Ga N N Ga Ga N N Ga Ga N N Ga Ga N N Ga Ga N N Ga Ga N N Ga Ga N N Ga Ga N N Ga Ga N N Ga Ga N N Ga Ga N N Ga Ga N N Ga Ga N N Ga Ga N N Ga Ga N Ti Ti Al Ti Ti Al Ti Ti Ti Ti Al Ti Ti Al Ti Ti Ti Ti Al Ti Ti Al Ti Ti Ti Ti Al Ti Ti Al Ti Ti Ti Ti Al Ti Ti Al Ti Ti Ti Ti Al Ti Ti Al Ti Ti Ti Ti Al Ti Ti Al Ti Ti Ti Ti Al Ti Ti Al Ti Ti Ti Ti Al Ti Ti Al Ti Ti", "substrate_atoms": 144, "positions_from_the_learned_potential_A": [[-0.06, 1.59, 6.92], [-3.17, 3.44, 8.14], [0.01, 2.92, 8.14], [1.59, 3.18, 9.24], [-1.59, 3.18, 9.24], [-11.11, 14.31, 10.38], [1.57, 4.77, 10.38], [-0.0, 1.59, 11.48], [0.0, 4.77, 11.5], [3.18, 3.18, 12.62], [-0.0, 3.18, 12.62], [1.59, 3.18, 13.74], [-1.59, 3.18, 13.74], [-1.59, 4.77, 14.87], [-1.59, 1.59, 14.87], [-0.0, 1.59, 15.99], [-0.0, 4.77, 15.99], [-3.18, 3.18, 17.11], [0.0, 3.18, 17.11], [1.59, 3.18, 18.24], [-1.59, 3.18, 18.24], [1.59, 1.59, 19.36], [1.59, 4.77, 19.36], [0.0, 1.59, 20.49], [-0.0, 4.77, 20.49], [-3.17, 3.18, 21.59], [0.02, 3.17, 21.6], [1.59, 3.18, 22.75], [-1.58, 3.15, 22.71], [-1.56, 4.74, 23.78], [-1.57, 1.59, 23.86], [-0.0, 1.58, 25.04], [-0.0, 4.77, 24.97], [2.98, 3.16, 26.2], [0.26, 3.19, 26.15], [-2.38, 3.45, 27.66], [-3.24, 4.77, 6.92], [-6.35, 6.62, 8.14], [-3.17, 6.1, 8.14], [-1.59, 6.36, 9.24], [-4.77, 6.36, 9.24], [-1.57, 4.77, 10.38], [-1.61, 7.95, 10.38], [-3.18, 4.77, 11.48], [-3.18, 7.95, 11.5], [-0.0, 6.36, 12.62], [-3.18, 6.36, 12.62], [-1.59, 6.36, 13.74], [-4.77, 6.36, 13.74], [-4.77, 7.95, 14.87], [-4.77, 4.77, 14.87], [-3.18, 4.77, 15.99], [-3.18, 7.95, 15.99], [-6.36, 6.36, 17.11], [-3.18, 6.36, 17.11], [-1.59, 6.36, 18.24], [-4.77, 6.36, 18.24], [-1.59, 4.77, 19.36], [-1.59, 7.95, 19.36], [-3.18, 4.77, 20.49], [-3.18, 7.95, 20.49], [-3.19, 9.54, 21.6], [-3.18, 6.36, 21.59], [-1.59, 6.36, 22.72], [-4.78, 6.38, 22.71], [-4.79, 7.94, 23.86], [-1.62, 7.98, 23.79], [-3.18, 4.77, 24.86], [-3.17, 7.94, 24.98], [-0.28, 6.44, 25.97], [-2.9, 6.27, 25.98], [-3.98, 6.07, 27.66], [-6.42, 7.95, 6.92], [-9.53, 9.8, 8.14], [-6.35, 9.28, 8.14], [-4.77, 9.54, 9.24], [-7.95, 9.54, 9.24], [-4.75, 7.95, 10.38], [-4.79, 11.13, 10.38], [-6.36, 7.95, 11.48], [-6.36, 11.13, 11.5], [-3.18, 9.54, 12.62], [-6.36, 9.54, 12.62], [-4.77, 9.54, 13.74], [-7.95, 9.54, 13.74], [-7.95, 11.13, 14.87], [-7.95, 7.95, 14.87], [-6.36, 7.95, 15.99], [-6.36, 11.13, 15.99], [-6.36, 12.72, 17.11], [-6.36, 9.54, 17.11], [-4.77, 9.54, 18.24], [-7.95, 9.54, 18.24], [-4.77, 7.95, 19.36], [-4.77, 11.13, 19.36], [-6.36, 7.95, 20.49], [-6.36, 11.13, 20.49], [-9.53, 9.54, 21.59], [-6.35, 9.53, 21.6], [-4.77, 9.54, 22.75], [-7.94, 9.51, 22.72], [-7.91, 11.1, 23.79], [-7.94, 7.95, 23.87], [-6.36, 7.95, 25.04], [-6.36, 11.13, 24.99], [-3.43, 9.52, 26.15], [-6.16, 9.55, 26.2], [-8.68, 9.84, 27.63], [-9.6, 11.13, 6.92], [0.01, 0.26, 8.14], [-9.53, 12.45, 8.14], [-7.95, 12.72, 9.24], [-11.13, 12.72, 9.24], [-7.93, 11.13, 10.38], [-7.97, 14.31, 10.38], [-9.54, 11.13, 11.48], [-9.54, 14.31, 11.5], [-6.36, 12.72, 12.62], [-9.54, 12.72, 12.62], [-7.95, 12.72, 13.74], [-11.13, 12.72, 13.74], [-11.13, 14.31, 14.87], [-11.13, 11.13, 14.87], [-9.54, 11.13, 15.99], [-9.54, 14.31, 15.99], [-12.72, 12.72, 17.11], [-9.54, 12.72, 17.11], [-7.95, 12.72, 18.24], [-11.13, 12.72, 18.24], [-7.95, 11.13, 19.36], [-11.13, 11.13, 19.36], [-9.54, 11.13, 20.49], [-9.54, 14.31, 20.49], [3.17, 3.18, 21.6], [-9.54, 12.72, 21.59], [-7.95, 12.72, 22.72], [-11.14, 12.74, 22.72], [1.58, 1.58, 23.87], [-7.98, 14.34, 23.79], [-9.54, 11.13, 24.86], [-9.53, 14.3, 24.99], [-6.62, 12.81, 25.98], [-9.27, 12.62, 25.99], [-10.4, 12.39, 27.63], [-8.5, 10.09, 41.08], [-6.32, 7.9, 41.07], [-5.82, 10.59, 40.45], [-7.94, 12.71, 40.4], [-7.41, 9.0, 38.75], [-5.29, 6.88, 38.74], [-6.91, 11.68, 38.02], [-4.72, 9.49, 38.02], [-6.31, 7.91, 36.28], [-8.51, 10.1, 36.27], [-7.94, 12.71, 35.5], [-5.82, 10.59, 35.56], [-5.29, 6.88, 33.82], [-7.41, 9.0, 33.88], [-4.8, 9.57, 33.11], [-6.84, 11.61, 33.11], [-8.43, 10.04, 31.39], [-6.37, 7.99, 31.34], [-5.85, 10.63, 30.65], [-7.94, 12.71, 30.64], [-7.44, 8.99, 28.86], [-5.25, 6.96, 28.93], [-6.93, 11.6, 28.27], [-4.72, 9.6, 28.48], [-4.26, 5.85, 41.08], [-2.08, 3.67, 41.07], [-1.58, 6.35, 40.45], [-3.7, 8.47, 40.4], [-3.17, 4.76, 38.75], [-1.05, 2.64, 38.74], [-2.67, 7.44, 38.02], [-0.49, 5.25, 38.02], [-2.07, 3.67, 36.28], [-4.27, 5.86, 36.27], [-3.7, 8.47, 35.5], [-1.58, 6.35, 35.56], [-1.05, 2.64, 33.82], [-3.17, 4.76, 33.88], [-0.56, 5.33, 33.11], [-2.6, 7.37, 33.11], [-4.17, 5.78, 31.41], [-2.18, 3.74, 31.41], [-1.59, 6.35, 30.56], [-3.62, 8.48, 30.69], [-3.18, 4.76, 28.89], [-1.11, 2.56, 28.93], [-2.67, 7.56, 28.23], [-0.51, 5.15, 28.23], [-0.02, 1.61, 41.08], [-10.56, 12.14, 41.07], [-10.06, 14.83, 40.45], [0.54, 4.23, 40.4], [-11.65, 13.24, 38.75], [-9.53, 11.12, 38.74], [1.57, 3.2, 38.02], [-8.96, 13.73, 38.02], [-10.55, 12.14, 36.28], [-0.03, 1.62, 36.27], [0.54, 4.23, 35.5], [-10.06, 14.83, 35.56], [-9.53, 11.12, 33.82], [-11.65, 13.24, 33.88], [-9.04, 13.81, 33.11], [1.64, 3.13, 33.11], [0.02, 1.53, 31.34], [-10.63, 12.21, 31.39], [-10.03, 14.79, 30.65], [0.45, 4.22, 30.69], [-11.63, 13.25, 28.86], [-9.53, 11.12, 28.92], [1.54, 3.1, 28.48], [-8.96, 13.83, 28.27]], "relaxed_positions_A": [[-0.06, 1.59, 6.92], [-3.17, 3.44, 8.14], [0.01, 2.92, 8.14], [1.59, 3.18, 9.24], [-1.59, 3.18, 9.24], [-11.11, 14.31, 10.38], [1.57, 4.77, 10.38], [-0.0, 1.59, 11.48], [0.0, 4.77, 11.5], [3.18, 3.18, 12.62], [0.0, 3.18, 12.62], [1.59, 3.18, 13.74], [-1.59, 3.18, 13.74], [-1.59, 4.77, 14.87], [-1.59, 1.59, 14.87], [0.0, 1.59, 15.99], [0.0, 4.77, 15.99], [-3.18, 3.18, 17.11], [0.0, 3.18, 17.11], [1.59, 3.18, 18.24], [-1.59, 3.18, 18.24], [1.59, 1.59, 19.36], [1.59, 4.77, 19.36], [0.0, 1.59, 20.49], [0.0, 4.77, 20.49], [-3.18, 3.18, 21.6], [0.02, 3.18, 21.61], [1.59, 3.17, 22.75], [-1.58, 3.16, 22.71], [-1.56, 4.74, 23.8], [-1.57, 1.6, 23.87], [-0.0, 1.59, 25.03], [-0.01, 4.77, 24.95], [2.96, 3.18, 26.23], [0.22, 3.2, 26.16], [-2.37, 3.46, 27.68], [-3.24, 4.77, 6.92], [-6.35, 6.62, 8.14], [-3.17, 6.1, 8.14], [-1.59, 6.36, 9.24], [-4.77, 6.36, 9.24], [-1.57, 4.77, 10.38], [-1.61, 7.95, 10.38], [-3.18, 4.77, 11.48], [-3.18, 7.95, 11.5], [0.0, 6.36, 12.62], [-3.18, 6.36, 12.62], [-1.59, 6.36, 13.74], [-4.77, 6.36, 13.74], [-4.77, 7.95, 14.87], [-4.77, 4.77, 14.87], [-3.18, 4.77, 15.99], [-3.18, 7.95, 15.99], [-6.36, 6.36, 17.11], [-3.18, 6.36, 17.11], [-1.59, 6.36, 18.24], [-4.77, 6.36, 18.24], [-1.59, 4.77, 19.36], [-1.59, 7.95, 19.36], [-3.18, 4.77, 20.49], [-3.18, 7.95, 20.49], [-3.2, 9.54, 21.61], [-3.18, 6.36, 21.6], [-1.59, 6.36, 22.71], [-4.78, 6.38, 22.71], [-4.79, 7.94, 23.87], [-1.62, 7.98, 23.8], [-3.18, 4.77, 24.87], [-3.17, 7.95, 24.95], [-0.28, 6.43, 25.99], [-2.9, 6.28, 25.99], [-3.99, 6.08, 27.68], [-6.42, 7.95, 6.92], [-9.53, 9.8, 8.14], [-6.35, 9.28, 8.14], [-4.77, 9.54, 9.24], [-7.95, 9.54, 9.24], [-4.75, 7.95, 10.38], [-4.79, 11.13, 10.38], [-6.36, 7.95, 11.48], [-6.36, 11.13, 11.5], [-3.18, 9.54, 12.62], [-6.36, 9.54, 12.62], [-4.77, 9.54, 13.74], [-7.95, 9.54, 13.74], [-7.95, 11.13, 14.87], [-7.95, 7.95, 14.87], [-6.36, 7.95, 15.99], [-6.36, 11.13, 15.99], [-6.36, 12.72, 17.11], [-6.36, 9.54, 17.11], [-4.77, 9.54, 18.24], [-7.95, 9.54, 18.24], [-4.77, 7.95, 19.36], [-4.77, 11.13, 19.36], [-6.36, 7.95, 20.49], [-6.36, 11.13, 20.49], [-9.54, 9.54, 21.61], [-6.35, 9.53, 21.61], [-4.77, 9.54, 22.75], [-7.94, 9.52, 22.72], [-7.91, 11.1, 23.82], [-7.94, 7.96, 23.89], [-6.35, 7.95, 25.03], [-6.37, 11.12, 25.0], [-3.4, 9.51, 26.15], [-6.14, 9.53, 26.23], [-8.67, 9.86, 27.69], [-9.6, 11.13, 6.92], [0.01, 0.26, 8.14], [-9.53, 12.45, 8.14], [-7.95, 12.72, 9.24], [-11.13, 12.72, 9.24], [-7.93, 11.13, 10.38], [-7.97, 14.31, 10.38], [-9.54, 11.13, 11.48], [-9.54, 14.31, 11.5], [-6.36, 12.72, 12.62], [-9.54, 12.72, 12.62], [-7.95, 12.72, 13.74], [-11.13, 12.72, 13.74], [-11.13, 14.31, 14.87], [-11.13, 11.13, 14.87], [-9.54, 11.13, 15.99], [-9.54, 14.31, 15.99], [-12.72, 12.72, 17.11], [-9.54, 12.72, 17.11], [-7.95, 12.72, 18.24], [-11.13, 12.72, 18.24], [-7.95, 11.13, 19.36], [-11.13, 11.13, 19.36], [-9.54, 11.13, 20.49], [-9.54, 14.31, 20.49], [3.17, 3.18, 21.61], [-9.54, 12.72, 21.61], [-7.95, 12.72, 22.73], [-11.14, 12.74, 22.72], [1.58, 1.58, 23.89], [-7.98, 14.34, 23.82], [-9.54, 11.13, 24.88], [-9.53, 14.31, 25.0], [-6.59, 12.8, 26.02], [-9.3, 12.63, 26.02], [-10.4, 12.39, 27.69], [-8.51, 10.09, 41.1], [-6.32, 7.91, 41.1], [-5.83, 10.59, 40.48], [-7.94, 12.71, 40.43], [-7.41, 9.0, 38.78], [-5.29, 6.88, 38.77], [-6.92, 11.69, 38.05], [-4.73, 9.5, 38.05], [-6.32, 7.91, 36.3], [-8.52, 10.1, 36.3], [-7.94, 12.71, 35.53], [-5.82, 10.59, 35.59], [-5.3, 6.89, 33.85], [-7.41, 9.01, 33.9], [-4.81, 9.57, 33.13], [-6.84, 11.61, 33.13], [-8.42, 10.05, 31.39], [-6.36, 8.01, 31.37], [-5.82, 10.63, 30.64], [-7.95, 12.71, 30.66], [-7.39, 9.0, 28.91], [-5.26, 6.98, 28.92], [-6.93, 11.65, 28.31], [-4.7, 9.6, 28.41], [-4.27, 5.85, 41.1], [-2.08, 3.67, 41.1], [-1.59, 6.35, 40.48], [-3.71, 8.47, 40.43], [-3.17, 4.76, 38.78], [-1.06, 2.64, 38.77], [-2.68, 7.45, 38.05], [-0.49, 5.26, 38.05], [-2.08, 3.67, 36.3], [-4.28, 5.86, 36.3], [-3.71, 8.47, 35.53], [-1.58, 6.35, 35.59], [-1.06, 2.65, 33.85], [-3.18, 4.77, 33.9], [-0.57, 5.33, 33.13], [-2.6, 7.38, 33.13], [-4.17, 5.79, 31.41], [-2.18, 3.74, 31.41], [-1.59, 6.36, 30.56], [-3.65, 8.51, 30.66], [-3.18, 4.77, 28.9], [-1.09, 2.56, 28.92], [-2.7, 7.58, 28.25], [-0.48, 5.14, 28.25], [-0.03, 1.61, 41.1], [-10.56, 12.15, 41.1], [-10.07, 14.83, 40.48], [0.53, 4.23, 40.43], [-11.65, 13.24, 38.78], [-9.53, 11.12, 38.77], [1.56, 3.21, 38.05], [-8.97, 13.74, 38.05], [-10.55, 12.15, 36.3], [-0.04, 1.62, 36.3], [0.53, 4.24, 35.53], [-10.06, 14.83, 35.59], [-9.54, 11.13, 33.85], [-11.65, 13.24, 33.9], [-9.05, 13.81, 33.13], [1.64, 3.14, 33.13], [0.0, 1.53, 31.37], [-10.65, 12.2, 31.39], [-10.07, 14.8, 30.64], [0.48, 4.2, 30.66], [-11.68, 13.25, 28.91], [-9.54, 11.12, 28.95], [1.52, 3.11, 28.41], [-8.96, 13.78, 28.31]], "largest_force_eV_per_A": 0.043}, "notes_on_the_results": {"warnings": ["Alone, the slab of GaN has states deep in its gap, as a face that isn't fully reconstructed does. Its bare levels, the dipole and the work may therefore be far from a real surface's, and so may the line-up where the crystals hardly bond.", "The crystals have begun to react or mix, and the values include that. These atoms have lost at least half of their shortest bonds to their own crystal, and are bonded to the other: 4 N of GaN (from Ga to Ti)."]}, "run_times": ["structure search with the learned potential PET-MAD and D3 (216 atoms): 682 s on 16 vCPUs (Intel Xeon).", "r²SCAN+rVV10 potentials and edges of a bulk crystal in our DFT code (2 atoms): 6 s on 16 vCPUs (AMD EPYC).", "HSE06 band edges of a bulk crystal in our DFT code (2 atoms): 4 s on 16 vCPUs (AMD EPYC).", "r²SCAN+rVV10 relaxation of a slab in our DFT code, 7 runs (72 to 216 atoms): 283 to 2,084 s each on 16 vCPUs (Intel Xeon).", "r²SCAN+rVV10 single point of a slab in our DFT code, 3 runs (216 atoms): 352 to 508 s each on 60 vCPUs (AMD EPYC, Intel Xeon).", "r²SCAN+rVV10 single point of a slab in our DFT code, 4 runs (72 to 144 atoms): 113 to 466 s each on 16 vCPUs (Intel Xeon)."]}